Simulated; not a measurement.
{"subject": "Segregation of N to the Σ5 (210)[001] symmetric tilt boundary of Rh (fcc)", "series": ["Guests at the Σ5 (210)[001] symmetric tilt boundary of Rh (fcc), in which the guest changes", "N at the grain boundaries of Rh (fcc), in which the boundary changes", "N at the Σ5 (210)[001] symmetric tilt boundary of fcc metals, in which the host changes"], "method": "Plane-wave PAW r²SCAN, at a cutoff of 510 eV, with no spin–orbit coupling, zero-point energy or entropy. The periodic cell has 150 sites and one guest for every 0.81 nm² of the boundary, 8.5 Å from its images. Its size is fixed, and its second boundary, whose atoms are held, is 13.1 Å away. The learned potential PET-MAD proposed forms at the boundary from 62 starts. r²SCAN relaxed 7 of those forms, mostly the likeliest to be lowest. The perfect crystal, in a cell of 108 sites, was searched likewise. The starts had the guest both on sites and in holes, and an atom that it replaces goes to the perfect crystal. A guest beside a vacancy wasn't tried, and a large one may lie lower there. Relaxations ran to 0.015 eV/Å, looser than the program's default, on 5 k-points with a Gaussian smearing of 0.25 eV. Each energy is a single point on 25 k-points, at a smearing of 0.15 eV, with a search for lower electronic states, extrapolated to no smearing. In those the program solves a few k-points and interpolates to the rest, which isn't its default, and the search's trials take a coarser mesh. The other cells' meshes are about as dense. The other methods are such single points on r²SCAN's lowest structures, scaled to their own volume of Rh: PBEsol (480 eV, lengths × 0.9943) and RPBE (480 eV, lengths × 1.0142). Neighbours are an element's atoms up to 1.25 times as far as its nearest. A segregation energy is a form's energy less that of the guest's lowest form in the perfect crystal, so a negative one means that the boundary binds it. Whether the guest would dissolve or precipitate isn't tested.", "known_errors": "In our tests on 14 cases in metals, twice the area moved the lowest segregation energy by 0.04 eV on average (6% of the mean size, and at most 0.20 eV), and the change in the work of separation by 0.05 eV on average (5% of the mean size, and at most 0.39 eV). Harder searches on other potentials found a form over 0.05 eV lower, in the bulk or at the boundary, in none of 40 random cases, and on the faces in 1 of 40.", "lab_check": "This sort missed its lab check, of segregation energies in metals. Differences between guests' enthalpies in one metal were off by 0.43 eV, or 139% of their measured size. The median of three of our higher-energy boundaries stood for a polycrystal. Ours is the lowest site's energy at 0 K, while a measurement is made hot, and averages over many sites.", "clean_boundary": {"method": "r²SCAN", "crystal": "fcc", "sigma": 5, "disorientation_deg": 36.87, "energy_J_m2": 1.457, "excess_volume_A": 0.38, "work_of_separation_J_m2": 4.15, "roomiest_hole_radius_A": 2.2, "roomiest_hole_radius_in_the_bulk_A": 1.9, "repeat_in_coincidence_cells": 1, "found_by": "A search of 1,798 trials on interatomic potentials, ranked by the learned PET-MAD, varied the grains' slide, the boundary's number of atoms and its repeat, at the crystal's composition. r²SCAN relaxed the lowest candidates, and this is the lowest of those that ended soundly, or the simplest that ties with it."}, "in_the_perfect_crystal": [{"form": "interstitial", "r²SCAN": {"nearest_site_of_the_clean_cell_A": 1.9, "guest_to_neighbours_A": {"Rh": [2.0, 2.0, 2.0, 2.0, 2.0, 2.0]}, "guest_Voronoi_volume_A3": 8.0, "largest_move_of_the_host_A": 0.1, "guest_Bader_charge_e": -0.91}}, {"form": "interstitial", "r²SCAN": {"nearest_site_of_the_clean_cell_A": 1.64, "guest_to_neighbours_A": {"Rh": [1.86, 1.86, 1.86, 1.86]}, "guest_Voronoi_volume_A3": 9.7, "largest_move_of_the_host_A": 0.22, "guest_Bader_charge_e": -0.8, "above_the_lowest_eV": 0.11}}], "at_the_boundary": [{"form": "interstitial, on the plane", "such_places_per_nm2": 6.19, "r²SCAN": {"nearest_site_of_the_clean_cell_A": 1.9, "guest_to_neighbours_A": {"Rh": [2.01, 2.01, 2.06, 2.07, 2.08, 2.13]}, "guest_Voronoi_volume_A3": 9.4, "largest_move_of_the_host_A": 0.11, "guest_Bader_charge_e": -0.9, "segregation_energy_eV": -1.19}}, {"form": "interstitial, on the plane", "such_places_per_nm2": 12.38, "r²SCAN": {"nearest_site_of_the_clean_cell_A": 1.59, "guest_to_neighbours_A": {"Rh": [1.91, 2.02, 2.02, 2.09, 2.12]}, "guest_Voronoi_volume_A3": 10.4, "largest_move_of_the_host_A": 0.34, "guest_Bader_charge_e": -0.85, "segregation_energy_eV": -1.1}}, {"form": "interstitial, 1.1 Å from the plane", "such_places_per_nm2": 6.19, "r²SCAN": {"nearest_site_of_the_clean_cell_A": 1.79, "guest_to_neighbours_A": {"Rh": [1.92, 1.99, 2.0, 2.0, 2.01]}, "guest_Voronoi_volume_A3": 9.8, "largest_move_of_the_host_A": 0.13, "guest_Bader_charge_e": -0.85, "segregation_energy_eV": -0.77}}, {"form": "interstitial, 1.1 Å from the plane", "such_places_per_nm2": 6.19, "r²SCAN": {"nearest_site_of_the_clean_cell_A": 1.79, "guest_to_neighbours_A": {"Rh": [1.92, 1.99, 1.99, 2.0, 2.0]}, "guest_Voronoi_volume_A3": 9.7, "largest_move_of_the_host_A": 0.13, "guest_Bader_charge_e": -0.85, "segregation_energy_eV": -0.76}}, {"form": "interstitial, 1.4 Å from the plane", "such_places_per_nm2": 6.19, "r²SCAN": {"nearest_site_of_the_clean_cell_A": 1.56, "guest_to_neighbours_A": {"Rh": [1.89, 2.01, 2.01, 2.01, 2.03]}, "guest_Voronoi_volume_A3": 9.1, "largest_move_of_the_host_A": 0.35, "guest_Bader_charge_e": -0.88, "segregation_energy_eV": -0.73}}, {"form": "interstitial, 1.5 Å from the plane", "such_places_per_nm2": 6.19, "r²SCAN": {"nearest_site_of_the_clean_cell_A": 1.62, "guest_to_neighbours_A": {"Rh": [1.89, 2.0, 2.01, 2.01, 2.02]}, "guest_Voronoi_volume_A3": 8.8, "largest_move_of_the_host_A": 0.29, "guest_Bader_charge_e": -0.89, "segregation_energy_eV": -0.69}}], "lowest_form": {"segregation_energy_eV": {"r²SCAN": -1.19, "PBEsol": -1.23, "RPBE": -1.05}, "agreement": "The methods agree on the sign. In r²SCAN, PBEsol and RPBE the boundary binds the guest. They span 0.18 eV, or 15% of the largest."}, "cohesion": {"method": "The cell is parted at the weakest cut that was found for the clean boundary (others may be as weak) by 13 Å of vacuum, with a dipole correction, and relaxed. The change in the work of separation is the guest's energy on the faces less that in its lowest form at the boundary (Rice and Wang's measure), so a positive one strengthens it and a negative one embrittles it. This is ideal brittle parting, with no plasticity, and it matters only as far as the guest gathers there. r²SCAN relaxed 3 of the potential's forms on the faces.", "lab_check": "This sort passed its lab check, of the sign of a guest's effect on cohesion in metals. Most of those measurements are loose, and the size of the change is unchecked.", "doubts": ["Some of these results are doubtful; see the notes after them."], "with_the_guest_in_its_lowest_form_on_or_just_under_either_face": {"form": "added, 0.2 Å beyond the outermost plane of a face", "r²SCAN": {"guest_to_neighbours_A": {"Rh": [1.91, 1.94, 1.94, 2.01]}, "largest_move_of_the_host_A": 0.15, "guest_Bader_charge_e": -0.81, "change_in_work_function_eV": 0.1, "segregation_energy_eV": -2.37}, "change_in_work_of_separation_eV_per_guest": {"r²SCAN": -1.18, "PBEsol": -1.22, "RPBE": -1.21}, "at_this_coverage": {"r²SCAN": {"J_m2": -0.23, "percent_of_the_clean_work": -5.6}}, "agreement": "The methods agree on the sign. In r²SCAN, PBEsol and RPBE it lowers the work of separation of the boundary. They span 0.04 eV, or 3% of the largest."}, "with_the_guest_left_where_that_cut_finds_it": "the same form", "notes_on_the_results": {"doubts": ["In r²SCAN, on the faces, the cell without the guest is magnetic, which may be an artefact."]}}, "structure": {"about": "The lowest form at the boundary, relaxed in r²SCAN, in Å, from the guest outwards. The boundary is normal to z.", "cell": [[9.502, -4.249, 0.0], [0.0, 8.498, 0.0], [0.0, 0.0, 26.248]], "atoms": "N 0.00 0.00 0.00; Rh -2.01 -0.04 -0.02; Rh 2.01 -0.04 -0.02; Rh 0.00 -0.93 1.84; Rh 0.00 -0.89 -1.87; Rh 0.00 1.70 1.20; Rh 0.00 1.73 -1.24; Rh 1.93 -2.62 -1.20; Rh -1.93 -2.62 -1.20; Rh 1.92 0.83 2.77; Rh -1.92 0.82 2.77; Rh -1.92 -2.65 1.17; Rh 1.93 -2.65 1.17; Rh 1.92 0.86 -2.81; Rh -1.92 0.86 -2.81; Rh 0.00 4.19 -0.01; Rh -1.92 3.35 1.84; Rh 1.92 3.35 1.84; Rh 3.81 1.63 1.18; Rh -3.81 1.63 1.18; Rh -3.80 -0.90 1.84; Rh -1.92 3.38 -1.87; Rh 1.92 3.39 -1.87; Rh 3.80 -0.90 1.84; Rh 3.80 -0.87 -1.87; Rh -3.80 -0.87 -1.87; Rh 3.81 1.67 -1.21; Rh -3.81 1.67 -1.21; Rh 0.00 -3.41 -2.75; Rh 0.00 -3.45 2.72; Rh 1.89 -1.72 3.60; Rh -1.89 -1.72 3.60; Rh 0.00 -0.04 4.42; Rh 0.00 2.52 3.63; Rh 1.89 -1.68 -3.64; Rh -1.89 -1.68 -3.64; Rh 0.00 0.01 -4.46; Rh 0.00 2.57 -3.67; Rh -3.82 4.19 -0.01; Rh 3.82 -4.31 -0.01; Rh 3.81 -3.41 -2.77; Rh 3.81 -3.45 2.74; Rh -3.81 2.53 3.62; Rh 3.81 2.53 3.62; Rh -3.80 -0.04 4.42; Rh 3.80 -0.04 4.42; Rh 3.80 0.00 -4.46; Rh -3.80 0.00 -4.46; Rh 1.90 1.67 5.30; Rh -3.81 2.57 -3.66; Rh -1.90 1.67 5.30; Rh 0.00 -2.58 5.28; Rh 0.00 -2.54 -5.31; Rh 1.90 1.71 -5.33; Rh -1.90 1.71 -5.33; Rh -1.90 4.21 4.42; Rh 1.90 -4.24 -4.45; Rh 1.90 -4.29 4.42; Rh -1.90 4.26 -4.45; Rh 1.90 -0.89 6.16; Rh -1.90 -0.89 6.16; Rh 1.90 -0.84 -6.20; Rh -1.90 -0.84 -6.20; Rh -3.81 5.05 2.74; Rh -3.81 5.09 -2.77; Rh 3.80 -2.58 5.28; Rh 0.00 0.80 6.96; Rh 3.80 -2.54 -5.32; Rh -3.80 -2.54 -5.32; Rh 0.00 3.37 6.18; Rh 0.00 0.85 -7.00; Rh 0.00 3.41 -6.21; Rh 3.80 -5.93 -3.66; Rh 3.80 0.80 6.95; Rh -3.80 0.80 6.95; Rh -3.80 3.36 6.16; Rh 1.90 -3.45 6.95; Rh 1.90 -3.40 -6.98; Rh 3.80 0.85 -6.99; Rh -3.80 0.85 -6.99; Rh 0.00 -1.76 7.83; Rh -3.80 3.41 -6.20; Rh 0.00 -1.71 -7.86; Rh -1.90 2.50 7.83; Rh 1.90 2.50 7.83; Rh 1.90 2.55 -7.87; Rh -1.90 2.55 -7.87; Rh -3.80 5.91 5.28; Rh -1.90 5.05 6.95; Rh -1.90 5.10 -6.98; Rh 3.80 -5.09 -6.20; Rh 3.80 -1.75 7.83; Rh -3.80 -1.75 7.83; Rh 3.80 -5.14 6.16; Rh 3.80 -1.70 -7.86; Rh -3.80 -1.70 -7.86; Rh 1.90 -0.05 8.70; Rh -1.90 -0.05 8.70; Rh 1.90 0.00 -8.73; Rh -1.90 0.00 -8.73; Rh 0.00 1.63 9.49; Rh 0.00 4.20 8.70; Rh 0.00 1.68 -9.53; Rh 0.00 -4.25 -8.73; Rh -1.90 -2.62 9.49; Rh 1.90 -2.62 9.49; Rh 1.90 -2.56 -9.53; Rh -1.90 -2.56 -9.53; Rh -3.80 1.63 9.49; Rh 3.80 1.63 9.49; Rh -3.80 4.20 8.70; Rh 3.80 1.68 -9.53; Rh -3.80 1.68 -9.53; Rh 0.00 -0.89 10.38; Rh 3.80 -4.30 8.70; Rh 3.80 -4.25 -8.73; Rh -3.80 4.25 -8.73; Rh 0.00 -0.84 -10.41; Rh -1.90 3.36 10.38; Rh 1.90 3.36 10.38; Rh 3.80 -0.89 10.38; Rh -3.80 -0.89 10.38; Rh 3.80 -0.84 -10.41; Rh -3.80 -0.84 -10.41; Rh -1.90 3.41 -10.41; Rh 1.90 0.81 11.28; Rh -1.90 0.81 11.28; Rh 1.90 0.86 -11.31; Rh -1.90 0.86 -11.31; Rh 1.90 -5.09 -10.41; Rh 0.00 -3.44 11.28; Rh 0.00 -3.39 -11.31; Rh 0.00 2.52 11.93; Rh 1.90 -1.73 11.93; Rh -1.90 -1.73 11.93; Rh 1.90 -1.66 -11.95; Rh -1.90 -1.66 -11.95; Rh 0.00 2.59 -11.95; Rh 3.80 -3.44 11.28; Rh 3.80 -3.39 -11.31; Rh 3.80 2.52 11.93; Rh -3.80 2.52 11.93; Rh -3.80 2.59 -11.95; Rh -3.80 5.06 11.28; Rh -3.80 5.11 -11.31; Rh 0.00 0.00 13.11; Rh 3.80 0.00 13.11; Rh -3.80 0.00 13.11; Rh 3.80 -5.91 -11.95; Rh -1.90 4.25 13.11; Rh 1.90 -4.25 13.11"}, "run_times": ["relaxations with the learned potential PET-MAD, which propose the guest's sites, 3 runs (108 to 150 atoms): 52 to 286 s each on 16 vCPUs (AMD EPYC, Intel Xeon).", "r²SCAN relaxation, 4 runs (108 to 109 atoms): 135 to 233 s each on 8 vCPUs (AMD EPYC).", "r²SCAN single point, with a search for lower electronic states, in the DFT code, 10 runs (108 to 151 atoms): 35 to 268 s each on one H200.", "PBEsol stresses of the perfect crystal, for its lattice, in the DFT code (1 atoms): 6 s on 16 vCPUs (AMD EPYC).", "PBEsol single point, with a search for lower electronic states, in the DFT code, 5 runs (108 to 151 atoms): 24 to 61 s each on one H100.", "RPBE stresses of the perfect crystal, for its lattice, in the DFT code (1 atoms): 5 s on 16 vCPUs (AMD EPYC).", "RPBE single point, with a search for lower electronic states, in the DFT code, 3 runs (108 to 151 atoms): 23 to 32 s each on one H200.", "r²SCAN relaxation, 5 runs (150 to 151 atoms): 11 to 48 s each on one H200.", "r²SCAN relaxation, 7 runs (150 to 151 atoms): 193 to 562 s each on 16 vCPUs (AMD EPYC).", "r²SCAN relaxation, 4 runs (150 atoms): 15 to 49 s each on one H100.", "r²SCAN single point, with a search for lower electronic states, in the DFT code, 2 runs (151 atoms): 67 to 364 s each on one H100.", "PBEsol single point, with a search for lower electronic states, in the DFT code (151 atoms): 29 s on one H200.", "RPBE single point, with a search for lower electronic states, in the DFT code, 3 runs (150 to 151 atoms): 34 to 55 s each on one H100."]}